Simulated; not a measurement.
{"property": "ideal shear strength", "host": "GaP", "host_structure": "wurtzite", "load": "shear on (1 0 -1 0) along [-1 2 -1 0]", "series": ["Ideal strengths of wurtzite GaP", "The ideal strength of wurtzite crystals in shear on (1 0 -1 0) along [-1 2 -1 0]"], "definition": "The crystal's (1 0 -1 0) planes, whose normal is z, are sheared evenly towards [-1 2 -1 0], which is x, with its atoms and the other five stresses relaxed. The ideal strength is the first peak of the true stress against the engineering strain, along a path that keeps the cell's periodicity and the symmetry that the load leaves. It is an upper bound for a crystal with no defects, and real ones usually fail far below it.", "method": "r²SCAN, PBEsol and RPBE each relaxed the crystal and followed its own path, in VASP 6.6.1 (a patched build), in a cell of 4 atoms with 1,536 k-points and Gaussian smearing of 0.1 eV. All values are from plane waves to 600 eV and the PAW datasets Ga_h and P_h. Stresses were corrected for the basis's Pulay stress. An optimiser of ours relaxed whatever the load's symmetry leaves free, until what was left should change the stress by about 1% or 0.02 GPa, though a point, even the peak, can be some 6% high where the crystal is about to give way. The highest point was then nudged, within that symmetry, and relaxed again more tightly. A fall of under 2% or 0.03 GPa isn't counted as a peak. The peak is the highest calculated point, so its strain can be off by half a step, and its stress can be about 2% low. HSE06 is a single point at r²SCAN's peak, on 81 k-points. Its stress is the slope of its energy along that path, with r²SCAN's change to the finer mesh added, so it only estimates its own peak. The runs had no spin, and at the highest stress a start from parallel moments found no lower state. r²SCAN's path was tested near its highest stress, and further back if it was unstable there. The test took the phonons by finite displacements (Phonopy), at the 8 wavevectors of a supercell of 32 atoms with 28 k-points, and long waves in every direction from the elastic constants under that stress. It misses instabilities at other wavevectors, and any that has healed by that strain. Wavevectors are in the conventional cell's reciprocal vectors. Gaps are those on the k-mesh. There is no spin–orbit coupling, zero-point motion or temperature.", "known_errors": "On the cases calculated so far, the main method missed its check against published measurements, most of them taken from abstracts or at second hand: a crystal's lowest limit in shear differed from the stress at an indenter's first pop-in by 38% (1.9 GPa) at the median of 22 crystals, and was the higher in 12, and the order was right in 83% of the pairs whose measurements differ by over 30%. In a sample of cases, a finer k-mesh with less smearing moved most peaks by under 1%, but several metals' by up to 7%. Where a curve pauses, the mesh can also decide whether that pause counts as the first peak, and so change the value severalfold. Single points in a second code, our DFT code, on the same structures gave most peak stresses within 2%, and all over 1 GPa within 6%. Where PBEsol's peak was estimated in the same way as HSE06's, as a test, it missed that functional's own by 1% at the median, but by over 10% in a few cases.", "peak_stress_GPa": {"r2SCAN": 10.4, "PBEsol": 8.65, "RPBE": 8.79, "HSE06": 10.7}, "agreement": "The methods span 2.05 GPa, or 21% of their mean size.", "strain_at_the_peak_percent": {"r2SCAN": 28.0, "PBEsol": 26.4, "RPBE": 28.0}, "how_the_path_ends": {"r2SCAN, PBEsol and RPBE": "The stress passes through a smooth peak."}, "earlier_instability": "In r²SCAN no tested phonon or long wave is clearly unstable at a strain of 24.5%, where the stress is 98% of its highest.", "peak_stress_over_modulus_under_this_load_r2SCAN": 0.178, "unstrained_crystal": {"space_group": "P6_3mc (186)", "conventional_cell_to_which_the_indices_refer": {"r2SCAN": {"a_ang": 3.843, "c_ang": 6.337, "gamma": 120.0}, "PBEsol": {"a_ang": 3.835, "c_ang": 6.322, "gamma": 120.0}, "RPBE": {"a_ang": 3.917, "c_ang": 6.45, "gamma": 120.0}}, "modulus_under_this_load_from_the_elastic_constants_r2SCAN_GPa": 58, "the_same_from_a_parabola_through_the_path's_first_three_points_r2SCAN_GPa": 60, "structure_r2SCAN": {"cell_ang": [[-1.921, 0.0, 3.328], [3.843, 0.0, 0.0], [0.0, 6.337, 0.0]], "atoms_ang": ["Ga 1.921 0.010 1.109", "Ga 0.000 3.179 2.219", "P 1.921 2.379 1.109", "P 0.000 5.547 2.219"]}}, "path_r2SCAN": {"columns": ["strain_percent", "stress_GPa", "energy_meV_per_atom", "volume_change_percent", "strain_along_z_percent", "the_Ga–P_bond_that_stretches_most_ang", "gap_eV"], "rows": ["0.0 | 0.0 | 0.0 | 0.0 | 0.0 | 2.358 | 1.72", "1.4 | 0.83 | 0.7 | 0.0 | 0.0 | 2.363 | 1.63", "3.5 | 2.02 | 4.5 | 0.0 | 0.1 | 2.37 | 1.39", "7.0 | 3.99 | 17.9 | 0.0 | 0.4 | 2.384 | 1.01", "10.5 | 5.79 | 39.6 | -0.1 | 0.8 | 2.399 | 0.66", "14.0 | 7.36 | 69.0 | -0.2 | 1.4 | 2.413 | 0.33", "17.5 | 8.65 | 104.7 | -0.3 | 2.1 | 2.431 | 0.06", "21.0 | 9.57 | 145.2 | -0.5 | 2.9 | 2.448 | 0.0", "24.5 | 10.1 | 188.9 | -0.9 | 3.6 | 2.463 | 0.0", "28.0 | 10.4 | 234.1 | -1.5 | 4.2 | 2.475 | 0.0", "31.5 | 10.3 | 279.4 | -2.2 | 4.7 | 2.487 | 0.0", "35.0 | 9.73 | 322.9 | -3.1 | 4.8 | 2.491 | 0.0"]}, "tests_of_stability_r2SCAN": {"columns": ["strain_percent", "lowest_phonon", "stiffness_of_the_softest_long_wave_GPa"], "rows": ["24.5 | 1.82 THz at q = (0, 0, 0.5) | 12.0"]}, "path_PBEsol_strain_percent_and_stress_GPa": "0.0 0.0; 1.4 0.76; 3.5 1.87; 7.0 3.66; 10.5 5.28; 14.0 6.67; 17.5 7.68; 21.0 8.27; 24.5 8.53; 26.4 8.65; 28.0 8.55; 29.8 8.34; 31.5 7.97", "path_RPBE_strain_percent_and_stress_GPa": "0.0 0.0; 1.4 0.7; 3.5 1.74; 7.0 3.42; 10.5 4.96; 14.0 6.29; 17.5 7.38; 21.0 8.17; 24.5 8.65; 28.0 8.79; 31.5 8.7; 35.0 8.01", "at_the_highest_stress_r2SCAN": {"space_group": "P2_1 (4)", "stresses_xx_yy_zz_yz_xz_xy_GPa_tension_positive": [-0.01, -0.01, 0.02, 0.0, 10.4, 0.0], "bonds_in_the_cell_with_their_lengths_unstrained_and_here_ang": ["2 Ga–P: 2.36 to 2.47", "2 Ga–P: 2.36 to 2.45", "2 Ga–P: 2.37 to 2.35", "2 Ga–P: 2.36 to 2.30"], "structure": {"cell_ang": [[-0.924, 0.0, 3.466], [3.712, 0.0, 0.0], [0.0, 6.202, 0.0]], "atoms_ang": ["Ga 2.127 0.006 1.193", "Ga 0.661 3.107 2.273", "P 2.406 2.332 0.986", "P 0.382 5.433 2.480"]}}, "gaps_there_on_HSE06's_mesh_eV": {"HSE06": 0.26, "r2SCAN": 0.0}, "run_times": ["r²SCAN relaxation of the crystal, in VASP (4 atoms): 347 s on 16 vCPUs (AMD EPYC).", "r²SCAN relaxations along the path, in VASP, 3 runs (4 atoms): 1,317 to 1,627 s each on 16 vCPUs (AMD EPYC).", "r²SCAN single point at the peak, and a trial of moments, in VASP (4 atoms): 591 s on 16 vCPUs (AMD EPYC).", "HSE06 single point at the peak, in VASP (4 atoms): 213 s on 32 vCPUs (AMD EPYC).", "r²SCAN single point at the peak, in VASP (4 atoms): 32 s on 16 vCPUs (AMD EPYC).", "r²SCAN phonons and stiffness of the unstrained crystal, in VASP (32 atoms): 7,972 s on 32 vCPUs (Intel Xeon).", "r²SCAN phonons and stiffness of the strained crystal, in VASP (32 atoms): 15,144 s on 32 vCPUs (Intel Xeon).", "PBEsol relaxation of the crystal, in VASP (4 atoms): 39 s on 16 vCPUs (AMD EPYC).", "PBEsol relaxations along the path, in VASP (4 atoms): 1,291 s on 16 vCPUs (AMD EPYC).", "RPBE relaxation of the crystal, in VASP (4 atoms): 53 s on 16 vCPUs (AMD EPYC).", "RPBE relaxations along the path, in VASP (4 atoms): 1,004 s on 16 vCPUs (AMD EPYC)."]}